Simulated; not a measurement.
{"film": "amorphous In–Ga–Zn oxide (In:Ga:Zn = 1:2:1)", "defect": "one added Cl", "series": "Added Cl atoms in amorphous In–Ga–Zn oxide (In:Ga:Zn = 1:2:1), from site to site", "method": "Plane-wave PAW DFT in our DFT code, at the one k-point (¼, ¼, ¼) and at the film's own fixed lattice. r²SCAN found the structures, with the middle of a smooth cutoff at 330 eV in the searches and then at 540 eV. HSE06, DD-PBE0 and HISS are single points at those structures, at 510 eV. DD-PBE0 has 1/ε∞ = 0.287 of exact exchange, by the film's calculated ε∞, and HISS is a double range-separated hybrid. An even number of electrons was relaxed without spin, and then tested for a lower magnetic state in r²SCAN, but not in the hybrids. \"HSE06, relaxed\" is no single point, but has each structure converged again in HSE06. At each charge DFT relaxed starting structures about the site. Where a first round of those gave a form of the wanted sort, with an even number of electrons, a learned potential proposed more. The lowest form of that sort was taken, which needn't be the lowest in the cell. Where hops were searched, it then settled, step by step, into any lower minimum that it reaches with its charge kept, either over less than 0.2 eV or, if that minimum is no hop away, by a way no higher than its lowest hop. The film wasn't annealed about it. Only the ion Cl⁻ was searched, between the film's atoms or in the place of an O that it pushes out. The first starts lay within about 3.5 Å of the chosen O, and were followed wherever they relaxed to. A hop moves the defect by over 1.5 Å, or changes which anions are bonded to each other. It keeps its charge all the way, and in r²SCAN has a barrier back of at least 0.15 eV. Ways on which the charge leaves for a band weren't aimed at, and don't count. A move of under 2.5 Å counts only if the ion both loses a metal and gains one. Changing places with an O was hardly searched. A hop may only cross the void that it's in, and leaving that can take several times as much, so the lowest doesn't show how mobile it is. A hop's barrier is r²SCAN's highest saddle over the start, with no zero-point energy or correction for images. Where it has several, those within 0.1 eV of that one were tested too, and some lower ones, as where its prefactor is large. Its rate adds the waiting time over any of them that lengthens the wait by a quarter or more in some method. An untested one may still be the slowest. A rate is along that one way, and counts no time in any minimum but the start. A hop's end may fall further. A single hop may be undone, so these aren't the activation energies of diffusion. Climbing-image nudged elastic bands (NEBs) ran towards the likeliest neighbouring minima. A saddle was sought at each hump, and any that converged was relaxed down both sides, until saddles, or NEBs with no hump, joined the two ends, or a few rounds had run. The lowest hops found are given, with each sort of end in turn. Rates are from harmonic transition-state theory with quantum modes and no thermal expansion, times Skodje and Truhlar's tunnelling factor for a parabolic barrier. A prefactor is one saddle's rate divided by exp(−barrier/kT), so it includes the zero-point energy, which the barrier leaves out. Every method's rate has r²SCAN's prefactor, in which any other mode within 15 cm⁻¹ of zero counts as 15. The modes are the whole cell's, at the lower cutoff. Structures and charges are r²SCAN's. A way that was still unjoined after a few rounds of NEBs was dropped, unless those put it under every joined hop, in which case more were run. In, Ga and Zn count as bonded to O, F or N within 2.65, 2.35 and 2.5 Å, and to Cl within 0.35 more. Two anions are bonded within 2.1 Å, or 2.3 with Cl. A metal's count of O leaves out an added O₂. Its bond to O is broken or made if it passes that length by 0.15 Å on both sides.", "film's_making": "The film is modelled by 8 cubic, periodic and stoichiometric cells of 171 atoms, with no surface and no hydrogen of their own. A learned potential cooled each from a melt, at 10 K/ps from 1,900 to 700 K, at no pressure. r²SCAN relaxed the cells to zero pressure, though a cube keeps a shear stress of about 1 GPa, and aged them: it put a vacancy (neutral, and +2) or a proton at each O, or a hydride beside each metal atom, relaxed, undid that and relaxed again, and kept any form that was over 0.04 eV lower with no O–O or metal–metal bond. A wider search can still find lower ones. A sputtered or ALD film isn't made so, and its structure may differ.", "known_errors": "At 14 sites of seven such defects in two compositions, r²SCAN's search was repeated with about twice the starts and paths. Two, of F and Cl in an O's place, found lower starts and hadn't ended. Of the others' 14 lowest barriers, eight stayed within 0.05 eV, and six fell, by 3 to 23%, so a lower hop is often missed. Converged again in cells four times as large, in r²SCAN at the lower cutoff, 13 barriers moved by 0.06 eV (root mean square; 4% of their mean), and one of them by about 20%. Another, which moves 26 atoms, didn't converge there. At the same structures, 94 r²SCAN barriers, none of them O₂'s, differed in VASP by 0.05 eV (root mean square; 4% of their mean), and the oxide ion's by 9%. Against the RPA at the same structures, 131 barriers of F, Cl, N₂ and the oxide ion differed by 8% in r²SCAN, 4% in HSE06, 5% in DD-PBE0 and 14% in HISS (root mean squares, over their mean of 1.3 eV). These defects' prefactors weren't tested, and nor was the harmonic approximation.", "lab_check": "We know of no measured barrier or rate that is surely this defect's, so these values are unchecked.", "cell": {"atoms": "In18 Ga36 Zn18 O99", "side_Å": 12.97, "film's_density_g/cm³": 5.66}, "site": "cell 4, site 90, an O that was chosen at random, apart from its cell's others", "charges": [{"charge": "−1", "start": {"it_is": "a chloride ion", "its_anions": [{"atom": "Cl", "its_metals_(and_how_many_O_each_has)": "Ga at 2.32 Å (4 O), Zn at 2.70 Å (4 O), Zn at 2.79 Å (4 O)", "Bader_charge_e": -0.68}]}, "search": "21 relaxations at neighbouring places, 24 NEBs and 17 saddles, some of which may be the same", "hops": [{"hop": "Cl moves to another place", "its_move_Å": 3.37, "its_metals": {"kept": "none", "lost": "GaZn2", "gained": "Ga2Zn"}, "saddles_on_the_way": 1, "film's_change": {"furthest_move": "Cl by 3.37 Å", "move_over_0.5_Å": "1 Cl and 3 O", "bonds_broken": "2 Ga–O", "bonds_made": "2 In–O"}, "saddle": {"its_unstable_mode_moves_most": "Cl", "its_anions": [{"atom": "Cl", "its_metals_(and_how_many_O_each_has)": "Ga at 2.35 Å (4 O), Ga at 2.62 Å (4 O)", "Bader_charge_e": -0.69}], "atoms_within_3.5_Å_of_the_moving_Cl_xyz": "Cl 0.00 0.00 0.00; Ga -0.21 -2.29 0.49; Ga -1.64 1.98 -0.49; O -0.66 1.66 -2.05; Ga 2.44 0.99 0.87; O 1.28 -2.33 -0.82; O -1.08 -1.55 2.13; O 1.97 -0.49 2.06; O -1.90 1.74 1.42; Zn 1.27 1.64 -2.10; O 2.23 2.17 -0.49; Ga 0.42 -0.84 3.06; Zn -1.26 0.07 -2.99; Ga 1.47 -1.60 -2.48; O 2.37 -0.01 -2.40; Zn -2.31 0.18 2.45", "imaginary_wavenumber_cm⁻¹": 53}, "end": {"it_is": "a chloride ion", "its_anions": [{"atom": "Cl", "its_metals_(and_how_many_O_each_has)": "Ga at 2.30 Å (4 O), Ga at 2.46 Å (4 O), Zn at 2.56 Å (4 O)", "Bader_charge_e": -0.67}]}, "end_over_the_start_eV": {"r²SCAN": 0.51, "HSE06": 0.55, "DD-PBE0": 0.56, "HISS": 0.58, "HSE06, relaxed": 0.57}, "barrier_eV": {"r²SCAN": 0.74, "HSE06": 0.81, "DD-PBE0": 0.84, "HISS": 0.95, "HSE06, relaxed": 0.83}, "barrier's_range_across_methods": {"eV": 0.2, "percent_of_their_mean": 25}, "zero-point_change_eV": -0.03, "rates": {"100 °C": {"prefactor_THz": 2.5, "log10_of_the_rate_per_second": {"r²SCAN": 2.4, "HSE06": 1.5, "DD-PBE0": 1.1, "HISS": -0.4, "HSE06, relaxed": 1.2}, "range_in_decades": 2.8}, "250 °C": {"prefactor_THz": 2.3, "log10_of_the_rate_per_second": {"r²SCAN": 5.2, "HSE06": 4.6, "DD-PBE0": 4.3, "HISS": 3.2, "HSE06, relaxed": 4.4}, "range_in_decades": 2.0}, "400 °C": {"prefactor_THz": 2.2, "log10_of_the_rate_per_second": {"r²SCAN": 6.8, "HSE06": 6.3, "DD-PBE0": 6.1, "HISS": 5.2, "HSE06, relaxed": 6.1}, "range_in_decades": 1.5}}}, {"hop": "Cl moves to another place", "its_move_Å": 4.93, "its_metals": {"kept": "none", "lost": "GaZn2", "gained": "GaZn"}, "saddles_on_the_way": 1, "film's_change": {"furthest_move": "Cl by 4.93 Å", "move_over_0.5_Å": "1 Cl and 3 O", "bonds_broken": "1 Ga–O"}, "saddle": {"its_unstable_mode_moves_most": "Cl", "its_anions": [{"atom": "Cl", "its_metals_(and_how_many_O_each_has)": "Ga at 2.44 Å (4 O), Zn at 2.45 Å (4 O), Ga at 2.47 Å (4 O), Zn at 2.54 Å (4 O), Zn at 2.61 Å (4 O)", "Bader_charge_e": -0.67}], "atoms_within_3.5_Å_of_the_moving_Cl_xyz": "Cl 0.00 0.00 0.00; Ga 0.66 -0.08 2.34; Zn 0.02 -2.39 0.54; Ga 2.25 0.89 -0.50; Zn -1.76 -0.73 -1.69; Zn -0.49 2.29 -1.17; O -2.07 1.09 -1.23; O 2.17 0.69 1.38; O 1.20 1.47 -1.98; O -0.55 -1.51 2.22; O -0.98 -2.51 -1.14; O 0.31 3.35 0.28; In -2.56 -1.15 1.93; O 1.96 -2.78 0.13; O -3.10 -1.44 -0.12", "imaginary_wavenumber_cm⁻¹": 54}, "end": {"it_is": "a chloride ion", "its_anions": [{"atom": "Cl", "its_metals_(and_how_many_O_each_has)": "Ga at 2.44 Å (4 O), Zn at 2.57 Å (4 O)", "Bader_charge_e": -0.7}]}, "end_over_the_start_eV": {"r²SCAN": 0.45, "HSE06": 0.42, "DD-PBE0": 0.42, "HISS": 0.44, "HSE06, relaxed": 0.43}, "barrier_eV": {"r²SCAN": 1.38, "HSE06": 1.37, "DD-PBE0": 1.37, "HISS": 1.42, "HSE06, relaxed": 1.39}, "barrier's_range_across_methods": {"eV": 0.05, "percent_of_their_mean": 4}, "zero-point_change_eV": 0.01, "rates": {"100 °C": {"prefactor_THz": 0.29, "log10_of_the_rate_per_second": {"r²SCAN": -7.2, "HSE06": -7.0, "DD-PBE0": -7.1, "HISS": -7.7, "HSE06, relaxed": -7.4}, "range_in_decades": 0.7}, "250 °C": {"prefactor_THz": 0.29, "log10_of_the_rate_per_second": {"r²SCAN": -1.9, "HSE06": -1.7, "DD-PBE0": -1.7, "HISS": -2.2, "HSE06, relaxed": -2.0}, "range_in_decades": 0.5}, "400 °C": {"prefactor_THz": 0.3, "log10_of_the_rate_per_second": {"r²SCAN": 1.1, "HSE06": 1.2, "DD-PBE0": 1.2, "HISS": 0.9, "HSE06, relaxed": 1.0}, "range_in_decades": 0.4}}}], "barriers_of_the_other_hops_that_were_found,_in_r²SCAN_at_the_lower_cutoff_eV": [1.67, 2.05, 2.62, 2.69, 3.09], "notes": ["r²SCAN's search also met a minimum 0.60 eV under the start, with the defect 5.5 Å away and 3 of the atoms moved by over 0.5 Å."]}], "note_on_the_runs": "A run of rough relaxations has up to four, with the time of all and the steps of the longest.", "run_times": ["rough r²SCAN relaxations of a search, in our DFT code, 6 runs (172 atoms): 107 to 1,906 s each on 4 vCPUs (AMD EPYC, Intel Xeon).", "rough r²SCAN bands, with their saddles and descents, in our DFT code, 24 runs (172 atoms): 134 to 6,079 s each on 4 vCPUs (AMD EPYC, Intel Xeon).", "r²SCAN saddle search and single point, in our DFT code, 2 runs (172 atoms): 420 to 424 s each on 8 vCPUs (Intel Xeon).", "single points in HSE06, DD-PBE0, HISS, with the search for lower states, in our DFT code, 3 runs (172 atoms): 42 to 67 s each on one H100.", "HSE06 saddle search and single point, in our DFT code (172 atoms): 1,627 s on 16 vCPUs (Intel Xeon).", "r²SCAN relaxation and single point, in our DFT code, 2 runs (172 atoms): 245 to 404 s each on 8 vCPUs (AMD EPYC, Intel Xeon).", "HSE06 relaxation and single point, in our DFT code, 2 runs (172 atoms): 26 to 30 s each on one H100.", "the whole cell's rough r²SCAN force constants, by finite differences, in our DFT code, 2 runs (172 atoms): 188 to 201 s each on one H100.", "the whole cell's rough r²SCAN force constants, by finite differences, in our DFT code (172 atoms): 38,369 s on 4 vCPUs (Intel Xeon).", "single points in HSE06, DD-PBE0, HISS, with the search for lower states, in our DFT code (172 atoms): 1,540 s on 16 vCPUs (Intel Xeon).", "HSE06 saddle search and single point, in our DFT code (172 atoms): 52 s on one H100."]}